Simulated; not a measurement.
{"series": "Ordered monolayers: R = undecyl; bare anatase TiO₂(101); 3.45 molecules per nm²", "what_changes": "the head", "about": "These values are gathered from the members' own records, and the series may have further members that aren't given here. A pair of members is compared in the methods that have both. The methods disagree on it if two put it in opposite orders, each by more than any stated margin, and it's otherwise too close to tell if one is within that margin. Signs are counted likewise. A percentage is null where the mean size is within the margin. Agreement between methods doesn't show that they're right.", "quantities": [{"quantity": "the energy of the equation, per molecule, in eV", "methods_and_checks": ["Plane-wave PAW DFT in VASP 6.6.1, at 0 K with no vibrations. rev-vdW-DF2 relaxed the structures, and r²SCAN+rVV10, optB88-vdW and BEEF-vdW are single points on those. These calculations missed our marks against measured monolayers, as their changes of work function are off by 69 to 87%, mostly too negative, and their energies are unchecked. A second, harder search of 55 random layers found a packing over 0.1 eV lower for 3 of them, by up to 0.3 eV (16%). It moved their changes of work function, which depend strongly on the packing, by about 0.14 eV (12%) on average, and by up to 1.6 eV."], "members": [{"member": "R–COOH → RCOO* + H*", "rev-vdW-DF2": -2.08, "r²SCAN+rVV10": -2.25, "optB88-vdW": -2.56, "BEEF-vdW": -1.58}, {"member": "R–PO(OH)₂ → RPO₃H* + H*", "rev-vdW-DF2": -2.96, "r²SCAN+rVV10": -3.19, "optB88-vdW": -3.49, "BEEF-vdW": -2.33}, {"member": "R–SH → RS* + H*", "note": "Protons moved as it relaxed. In each cell the molecules have given none to the face, where by the equation they give 2. The values are of the relaxed structure.", "rev-vdW-DF2": -1.62, "r²SCAN+rVV10": -1.68, "optB88-vdW": -2.08, "BEEF-vdW": -1.26}], "agreement": {"margin": 0.1, "all methods": {"on_each_member's_sign": {"agree": 3, "disagree": 0}, "on_each_pair's_order": {"agree": 3, "disagree": 0}}, "r²SCAN+rVV10 against rev-vdW-DF2": {"on_each_member's_sign": {"agree": 3, "disagree": 0}, "on_each_pair's_order": {"agree": 3, "disagree": 0}, "mean_difference": -0.153, "mean_absolute_difference_as_percent_of_the_mean_size": 6.9, "mean_absolute_difference_in_changes_between_members_as_percent_of_their_mean_size": 12.7}, "optB88-vdW against rev-vdW-DF2": {"on_each_member's_sign": {"agree": 3, "disagree": 0}, "on_each_pair's_order": {"agree": 3, "disagree": 0}, "mean_difference": -0.49, "mean_absolute_difference_as_percent_of_the_mean_size": 22.1, "mean_absolute_difference_in_changes_between_members_as_percent_of_their_mean_size": 5.2}, "BEEF-vdW against rev-vdW-DF2": {"on_each_member's_sign": {"agree": 3, "disagree": 0}, "on_each_pair's_order": {"agree": 3, "disagree": 0}, "mean_difference": 0.497, "mean_absolute_difference_as_percent_of_the_mean_size": 22.4, "mean_absolute_difference_in_changes_between_members_as_percent_of_their_mean_size": 20.1}}}, {"quantity": "the change of work function, in eV", "methods_and_checks": ["Plane-wave PAW DFT in VASP 6.6.1, at 0 K with no vibrations. rev-vdW-DF2 relaxed the structures, and r²SCAN+rVV10, optB88-vdW and BEEF-vdW are single points on those. These calculations missed our marks against measured monolayers, as their changes of work function are off by 69 to 87%, mostly too negative, and their energies are unchecked. A second, harder search of 55 random layers found a packing over 0.1 eV lower for 3 of them, by up to 0.3 eV (16%). It moved their changes of work function, which depend strongly on the packing, by about 0.14 eV (12%) on average, and by up to 1.6 eV."], "members": [{"member": "R–COOH → RCOO* + H*", "rev-vdW-DF2": -1.06, "r²SCAN+rVV10": -1.04, "optB88-vdW": -1.05, "BEEF-vdW": -0.98}, {"member": "R–PO(OH)₂ → RPO₃H* + H*", "rev-vdW-DF2": -1.36, "r²SCAN+rVV10": -1.31, "optB88-vdW": -1.35, "BEEF-vdW": -1.28}, {"member": "R–SH → RS* + H*", "note": "Protons moved as it relaxed. In each cell the molecules have given none to the face, where by the equation they give 2. The values are of the relaxed structure.", "rev-vdW-DF2": -1.7, "r²SCAN+rVV10": -1.73, "optB88-vdW": -1.71, "BEEF-vdW": -1.69}], "agreement": {"margin": 0.3, "all methods": {"on_each_member's_sign": {"agree": 3, "disagree": 0}, "on_each_pair's_order": {"agree": 2, "disagree": 0, "too_close_to_tell": 1}}, "r²SCAN+rVV10 against rev-vdW-DF2": {"on_each_member's_sign": {"agree": 3, "disagree": 0}, "on_each_pair's_order": {"agree": 2, "disagree": 0, "too_close_to_tell": 1}, "mean_difference": 0.0133, "mean_absolute_difference_as_percent_of_the_mean_size": 2.4, "mean_absolute_difference_in_changes_between_members_as_percent_of_their_mean_size": 12.5}, "optB88-vdW against rev-vdW-DF2": {"on_each_member's_sign": {"agree": 3, "disagree": 0}, "on_each_pair's_order": {"agree": 2, "disagree": 0, "too_close_to_tell": 1}, "mean_difference": 0.00333, "mean_absolute_difference_as_percent_of_the_mean_size": 0.7, "mean_absolute_difference_in_changes_between_members_as_percent_of_their_mean_size": 3.1}, "BEEF-vdW against rev-vdW-DF2": {"on_each_member's_sign": {"agree": 3, "disagree": 0}, "on_each_pair's_order": {"agree": 2, "disagree": 0, "too_close_to_tell": 1}, "mean_difference": 0.0567, "mean_absolute_difference_as_percent_of_the_mean_size": 4.1, "mean_absolute_difference_in_changes_between_members_as_percent_of_their_mean_size": 10.9}}}]}